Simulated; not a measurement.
{"series": "Local modes of Zr_La–H_i in hexagonal La₂O₃, by charge", "what_changes": "the charge", "about": "These values are gathered from the members' own records, and the series may have further members that aren't given here. A pair of members is compared in the methods that have both. The methods disagree on it if two put it in opposite orders, each by more than any stated margin, and it's otherwise too close to tell if one is within that margin. Signs are counted likewise. A percentage is null where the mean size is within the margin. Agreement between methods doesn't show that they're right.", "quantities": [{"quantity": "the harmonic wavenumber of the highest local vibrational mode of the defect's light atoms and their neighbours, in cm⁻¹", "methods_and_checks": ["Plane-wave PAW DFT in VASP, by finite displacements, in cells of 64 to 224 sites. Each method relaxes the defect itself, on one fixed lattice. A mode counts as local only outside the host's phonon bands, so a defect with none may still vibrate faster than one whose mode lies in a gap between them. Another method's value is for the mode that is highest in r²SCAN, though it may not be that method's own highest. It's r²SCAN's value times their ratio, which may be from a smaller cell or fewer k-points. A small v is a vacancy. For modes of H, r²SCAN passed a check against 43 measured lines, mostly stretches, in Si, Ge, III–V and II–VI compounds and oxides. Taking the anharmonic fundamental where one is given, it was 3.3% off on average and 12% at worst, and its changes between defects in one host were 15% off, with the right sign in all 61 that were over 3%. Ten of those stretches have only a harmonic value, which was 5% too high on average. With the same anharmonic shifts, HSE06 was about 4% off (mostly too high), PBEsol 6% (mostly too low) and RPBE 3%."], "members": [{"member": "-2", "note": "In r²SCAN it lies 89% above the host's phonon bands. The light atom with the largest share is H (96%), which is nearest to O at 2.53 Å and La at 2.53 Å.", "r²SCAN": 1043.0, "HSE06": 1053.0, "PBEsol": 996.0, "RPBE": 1014.0}, {"member": "0", "note": "In r²SCAN it lies 94% above the host's phonon bands. The light atom with the largest share is H (97%), which is nearest to La at 2.45 Å and La at 2.46 Å. Its form may be metastable in r²SCAN.", "r²SCAN": 1073.0, "HSE06": 1099.0, "PBEsol": 1049.0, "RPBE": 1046.0}, {"member": "+2", "note": "In r²SCAN it lies 475% above the host's phonon bands. The light atom with the largest share is H (94%), which is nearest to O at 0.99 Å and Zr at 2.50 Å. Its form may be metastable in r²SCAN.", "r²SCAN": 3176.0, "HSE06": 3247.0, "PBEsol": 2877.0, "RPBE": 3092.0}], "agreement": {"margin": 10.0, "all methods": {"on_each_member's_sign": {"agree": 3, "disagree": 0}, "on_each_pair's_order": {"agree": 3, "disagree": 0}}, "HSE06 against r²SCAN": {"on_each_member's_sign": {"agree": 3, "disagree": 0}, "on_each_pair's_order": {"agree": 3, "disagree": 0}, "mean_difference": 35.7, "mean_absolute_difference_as_percent_of_the_mean_size": 2.0, "mean_absolute_difference_in_changes_between_members_as_percent_of_their_mean_size": 2.9}, "PBEsol against r²SCAN": {"on_each_member's_sign": {"agree": 3, "disagree": 0}, "on_each_pair's_order": {"agree": 3, "disagree": 0}, "mean_difference": -123.0, "mean_absolute_difference_as_percent_of_the_mean_size": 7.0, "mean_absolute_difference_in_changes_between_members_as_percent_of_their_mean_size": 12.9}, "RPBE against r²SCAN": {"on_each_member's_sign": {"agree": 3, "disagree": 0}, "on_each_pair's_order": {"agree": 3, "disagree": 0}, "mean_difference": -46.7, "mean_absolute_difference_as_percent_of_the_mean_size": 2.6, "mean_absolute_difference_in_changes_between_members_as_percent_of_their_mean_size": 2.7}}}]}